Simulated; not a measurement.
{"material": "F-43m ZnTe(110) on F-43m LiZnN(110)", "family": "junctions of semiconductors and insulators", "design": {"substrate": "LiZnN", "film": "ZnTe", "fit": 1}, "method": "One abrupt interface between two stoichiometric slabs in vacuum, at 0 K, with the film strained to the substrate. Indices are on the axes of each space group's standard setting. Each crystal was relaxed beforehand in r²SCAN+rVV10 in VASP. The learned potential PET-MAD ranked its faces and endings, and with D3 chose the arrangement, and but for magnetic metals and some other magnets set the film's thinning and inner displacements and each slab's far face, which DFT holds as they are. r²SCAN+rVV10 in our DFT code (PAW, 480 eV, dipole correction) relaxed up to 6 Å on each side of the interface, and the same atoms of each slab alone, for up to three pairs of endings. The values are those of the pair with the highest work of separation less the cost of its two cuts, which is the potential's less what the bare slabs gain in DFT. Band edges are those of the unstrained bulk crystals in HSE06, plus any spin–orbit shift from r²SCAN in VASP, lined up by the atoms' potentials in each slab's middle, and followed to the interface along any field there.", "check_against_measurements": {"summary": "The valence offsets were compared with published measurements on 103 pairs, whatever face was measured, and the conduction offsets on 40, many of them derived from measured gaps. They were 0.91 and 0.93 eV off (root mean square). Half of the valence offsets were within 0.38 eV, but 19 missed by over 1 eV, and the worst by 3.9 eV. Sorted afterwards, those with a face that is said to be made neutral by a partly filled plane, or with a warning of a field, did no better than predicting no change, and those with a gap of over 6 eV were about 1.2 eV off. The work and the dipole are unchecked. About a fifth of the library was added after this comparison: most of its magnets, ordered alloys and semimetals, every crystal of over 24 atoms, and those with Pr, Nd or a noble gas.", "properties": {"valence offset": {"bar": "missed, with a mean error in a change of 0.92 eV, against a bar of 0.35 and 1.76 for predicting no change", "least_change_taken_as_resolved": "0.95 eV"}, "conduction offset": {"bar": "missed, with a mean error in a change of 0.70 eV, against a bar of 0.35 and 1.42 for predicting no change", "least_change_taken_as_resolved": "0.95 eV"}}}, "known_limit": "Our DFT code often warns that a k-mesh, which is shifted off Γ, lacks the crystal's symmetry. For 107 bulk crystals with that warning, the HSE06 gaps were within 0.1 eV of VASP's. Its effect on the slabs is untested.", "warnings": ["Nothing tests how far the two crystals would react in time, or whether this interface could be grown. Other faces, endings or oxygen contents can give very different values."], "caution": "Some of these results are doubtful; see the notes after them.", "substrate": {"formula": "LiZnN", "space_group": "F-43m", "lattice_lengths_A": [4.86, 4.86, 4.86], "face": "(110)", "cells_in_the_ending": 1, "outer_planes_before_relaxing": "LiZnN, LiZnN at 1.7 Å", "on_the_relaxed_bare_face": "each element's outermost atom lies at a depth of 0.0 Å for Li, 0.4 Å for N and 0.6 Å for Zn", "hse06_gap_eV": 1.9, "r2scan_rvv10_gap_without_spin_orbit_coupling_eV": 1.03, "spin_orbit_coupling_included": true, "bare_ionisation_energy_eV": 4.48, "bare_electron_affinity_eV": 2.58}, "film": {"formula": "ZnTe", "space_group": "F-43m", "lattice_lengths_A": [6.085, 6.085, 6.085], "face": "(110)", "cells_in_the_ending": 1, "outer_planes_before_relaxing": "ZnTe, ZnTe at 2.2 Å", "on_the_relaxed_bare_face": "each element's outermost atom lies at a depth of 0.0 Å for Te and 0.8 Å for Zn", "note": "The lattice lengths are the unstrained crystal's, and the bare levels the strained film's.", "hse06_gap_eV": 2.03, "r2scan_rvv10_gap_without_spin_orbit_coupling_eV": 1.83, "spin_orbit_coupling_included": true, "bare_ionisation_energy_eV": 5.35, "bare_electron_affinity_eV": 3.32}, "fit": "2 cells of ZnTe(110) on 3 of LiZnN(110), with [001] along [1-1-2], in 50.1 Å² and 153 atoms; the film is strained by −2.2% and −2.2% in the plane and +1.8% along its normal", "values": {"valence_offset_eV": 0.7, "conduction_offset_eV": 0.84, "work_of_separation_J_per_m2": 0.78, "shortest_distance_across_A": 1.97, "interface_dipole_eV": 1.57, "alignment": "staggered (type II), with the lower conduction edge in LiZnN and the higher valence edge in ZnTe"}, "standard_errors": {}, "definitions": {"valence_offset_eV": "The film's valence edge less the substrate's.", "conduction_offset_eV": "The film's conduction edge less the substrate's.", "work_of_separation_J_per_m2": "The energy to part the interface into two relaxed slabs, with the film still strained.", "shortest_distance_across_A": "The shortest distance between an atom of the substrate and one of the film.", "interface_dipole_eV": "How far joining raises the film's levels against the substrate's, from where a common vacuum level puts them."}, "search": ["the learned potential PET-MAD, with D3's dispersion, relaxed 32 placings, and has a work of separation of 0.82 J/m² for this one", "LiZnN ends, before relaxing and in one cell of its face, in LiZnN, LiZnN at 1.7 Å", "ZnTe ends, before relaxing and in one cell of its face, in ZnTe, ZnTe at 2.2 Å"], "other_endings": [], "bonding": "shortest distance across 1.97 Å (Zn–N, the film's atom first); contacts within 1.17 times their covalent radii and 0.7 Å of both atoms' shortest: Zn–N 4.0 per nm² at 1.97–1.99 Å, Te–Li 4.0 per nm² at 2.65–2.70 Å, Zn–Li 2.0 per nm² at 2.67 Å, Te–Zn 2.0 per nm² at 2.68 Å", "structure": {"cell_A": [[3.436, 4.86, 0.0], [-6.873, 4.86, 0.0], [0.0, 0.0, 56.0]], "symbols": "Li Zn N Li Zn N Li Zn N Li Zn N Li Zn N Li Zn N Li Zn N Li Zn N Li Zn N Li Zn N Li Zn N Li Zn N Li Zn N Li Zn N Li Zn N Li Zn N Li Zn N Li Zn N Li Zn N Li Zn N Li Zn N Li Zn N Li Zn N Li Zn N Li Zn N Li Zn N Li Zn N Li Zn N Li Zn N Li Zn N Li Zn N Li Zn N Li Zn N Li Zn N Li Zn N Li Zn N Li Zn N Li Zn N Li Zn N Zn Te Zn Te Zn Te Zn Te Zn Te Zn Te Zn Te Zn Te Zn Te Zn Te Zn Te Zn Te Zn Te Zn Te Zn Te Zn Te Zn Te Zn Te", "substrate_atoms": 117, "positions_from_the_learned_potential_A": [[-0.0, 4.86, 7.53], [-3.44, 7.51, 8.04], [-1.72, 8.48, 7.89], [-1.72, 7.24, 9.62], [-5.16, 4.84, 9.48], [-3.44, 6.07, 9.51], [-0.0, 0.0, 11.24], [-3.44, 2.45, 11.28], [-5.15, 3.65, 11.27], [-1.72, 7.29, 12.97], [-1.72, 4.86, 12.97], [-0.0, 6.07, 12.97], [-3.44, 4.86, 14.69], [-3.44, 7.29, 14.69], [-5.15, 3.64, 14.69], [-1.72, 7.29, 16.4], [-1.72, 4.86, 16.4], [-3.44, 6.07, 16.4], [-0.0, 4.86, 18.12], [-3.44, 7.29, 18.12], [-5.15, 3.64, 18.12], [-1.72, 7.29, 19.84], [-1.72, 4.86, 19.84], [-3.44, 6.07, 19.84], [-3.44, 4.86, 21.56], [-3.44, 2.43, 21.56], [-1.72, 8.5, 21.56], [-1.72, 7.29, 23.28], [-5.15, 4.86, 23.28], [-0.0, 6.07, 23.28], [-3.47, 4.87, 25.01], [-3.45, 7.3, 24.97], [-1.72, 8.5, 24.97], [-1.73, 7.25, 26.61], [-1.75, 4.87, 26.7], [-3.46, 6.1, 26.73], [-3.55, 4.98, 28.5], [-3.41, 7.62, 28.22], [-1.66, 8.44, 28.31], [-3.44, 4.86, 7.53], [0.0, 2.65, 8.04], [1.72, 3.62, 7.89], [-5.15, 7.24, 9.62], [1.72, 4.84, 9.48], [0.0, 1.21, 9.51], [-0.0, 4.86, 11.24], [-3.44, 7.31, 11.28], [1.72, 3.65, 11.27], [1.72, 2.43, 12.97], [-5.15, 4.86, 12.97], [-3.44, 6.07, 12.97], [0.0, 0.0, 14.69], [-0.0, 2.43, 14.69], [1.72, 3.64, 14.69], [-5.15, 7.29, 16.4], [-5.15, 4.86, 16.4], [0.0, 1.21, 16.4], [-3.44, 4.86, 18.12], [-0.0, 2.43, 18.12], [1.72, 3.64, 18.12], [-5.15, 7.29, 19.84], [-5.15, 4.86, 19.84], [-0.0, 1.21, 19.84], [0.0, 0.0, 21.56], [-3.44, 7.29, 21.56], [1.72, 3.64, 21.56], [1.72, 2.43, 23.28], [1.72, 4.86, 23.28], [-3.44, 6.07, 23.28], [3.42, 4.87, 24.98], [0.01, 2.45, 24.94], [1.73, 3.65, 25.01], [-5.18, 7.24, 26.65], [-5.24, 4.85, 26.76], [0.0, 1.22, 26.64], [-5.63, 4.35, 30.01], [-0.03, 2.27, 28.34], [1.67, 3.53, 28.48], [-0.0, 0.0, 7.53], [-3.44, 2.65, 8.04], [-1.72, 3.62, 7.89], [-1.72, 2.38, 9.62], [-1.72, 4.84, 9.48], [0.0, 6.07, 9.51], [-3.44, 4.86, 11.24], [0.0, 2.45, 11.28], [-1.72, 3.65, 11.27], [-1.72, 2.43, 12.97], [1.72, 4.86, 12.97], [-0.0, 1.21, 12.97], [-0.0, 4.86, 14.69], [-3.44, 2.43, 14.69], [-1.72, 3.64, 14.69], [-1.72, 2.43, 16.4], [1.72, 4.86, 16.4], [0.0, 6.07, 16.4], [-0.0, 0.0, 18.12], [-3.44, 2.43, 18.12], [-1.72, 3.64, 18.12], [-1.72, 2.43, 19.84], [1.72, 4.86, 19.84], [-0.0, 6.07, 19.84], [-0.0, 4.86, 21.56], [-0.0, 2.43, 21.56], [-1.72, 3.64, 21.56], [-1.72, 2.43, 23.28], [-1.72, 4.86, 23.28], [-0.0, 1.21, 23.28], [0.05, 4.86, 25.05], [-3.43, 2.44, 24.96], [-1.72, 3.65, 24.97], [-1.67, 2.4, 26.59], [1.83, 4.85, 26.85], [0.04, 6.02, 26.75], [0.02, 4.76, 28.5], [-3.44, 2.6, 28.15], [-1.7, 3.58, 28.26], [-4.83, 7.05, 47.72], [-0.39, 2.39, 48.47], [-1.1, 1.38, 46.16], [-3.71, 8.62, 46.02], [-4.56, 7.42, 43.85], [-0.29, 2.52, 43.9], [-1.11, 1.35, 41.69], [-3.71, 8.61, 41.69], [-4.55, 7.43, 39.5], [-0.28, 2.53, 39.5], [-1.11, 1.35, 37.32], [-3.71, 8.61, 37.32], [-4.52, 7.37, 35.12], [-0.23, 2.65, 35.23], [-1.26, 1.23, 33.39], [-3.75, 8.59, 32.86], [1.86, 3.39, 30.45], [-0.28, 2.0, 30.99], [-1.39, 4.62, 47.72], [-3.82, 4.82, 48.47], [-4.54, 3.81, 46.16], [-0.28, 6.19, 46.02], [-1.12, 4.99, 43.85], [-3.73, 4.95, 43.9], [-4.55, 3.78, 41.69], [-0.28, 6.18, 41.69], [-1.11, 5.0, 39.5], [-3.71, 4.96, 39.5], [-4.55, 3.78, 37.32], [-0.28, 6.18, 37.32], [-1.11, 5.12, 35.05], [-3.72, 4.92, 35.14], [-4.51, 3.71, 32.94], [-0.29, 6.09, 32.78], [-1.91, 3.79, 30.2], [-3.51, 5.45, 31.15]], "relaxed_positions_A": [[-0.0, 4.86, 7.53], [-3.44, 7.51, 8.04], [-1.72, 8.48, 7.89], [-1.72, 7.24, 9.62], [-5.16, 4.84, 9.48], [-3.44, 6.07, 9.51], [-0.0, 0.0, 11.24], [-3.44, 2.45, 11.28], [-5.15, 3.65, 11.27], [-1.72, 7.29, 12.97], [-1.72, 4.86, 12.97], [0.0, 6.07, 12.97], [-3.44, 4.86, 14.69], [-3.44, 7.29, 14.69], [-5.15, 3.64, 14.69], [-1.72, 7.29, 16.4], [-1.72, 4.86, 16.4], [-3.44, 6.07, 16.4], [0.0, 4.86, 18.12], [-3.44, 7.29, 18.12], [-5.15, 3.64, 18.12], [-1.72, 7.29, 19.84], [-1.72, 4.86, 19.84], [-3.44, 6.07, 19.84], [-3.44, 4.86, 21.56], [-3.44, 2.43, 21.56], [-1.72, 8.5, 21.56], [-1.72, 7.29, 23.28], [-5.15, 4.86, 23.28], [0.0, 6.07, 23.28], [-3.48, 4.88, 25.02], [-3.45, 7.3, 24.97], [-1.72, 8.5, 24.97], [-1.74, 7.25, 26.62], [-1.75, 4.87, 26.71], [-3.46, 6.1, 26.73], [-3.55, 4.98, 28.5], [-3.42, 7.64, 28.23], [-1.67, 8.44, 28.31], [-3.44, 4.86, 7.53], [0.0, 2.65, 8.04], [1.72, 3.62, 7.89], [-5.15, 7.24, 9.62], [1.72, 4.84, 9.48], [0.0, 1.21, 9.51], [-0.0, 4.86, 11.24], [-3.44, 7.31, 11.28], [1.72, 3.65, 11.27], [1.72, 2.43, 12.97], [-5.15, 4.86, 12.97], [-3.44, 6.07, 12.97], [0.0, 0.0, 14.69], [0.0, 2.43, 14.69], [1.72, 3.64, 14.69], [-5.15, 7.29, 16.4], [-5.15, 4.86, 16.4], [0.0, 1.21, 16.4], [-3.44, 4.86, 18.12], [0.0, 2.43, 18.12], [1.72, 3.64, 18.12], [-5.15, 7.29, 19.84], [-5.15, 4.86, 19.84], [0.0, 1.21, 19.84], [0.0, 0.0, 21.56], [-3.44, 7.29, 21.56], [1.72, 3.64, 21.56], [1.72, 2.43, 23.28], [1.72, 4.86, 23.28], [-3.44, 6.07, 23.28], [3.42, 4.88, 24.98], [0.01, 2.46, 24.94], [1.73, 3.65, 25.01], [-5.19, 7.25, 26.66], [-5.25, 4.85, 26.77], [-0.0, 1.23, 26.63], [-5.59, 4.31, 30.04], [-0.03, 2.27, 28.34], [1.65, 3.53, 28.47], [-0.0, 0.0, 7.53], [-3.44, 2.65, 8.04], [-1.72, 3.62, 7.89], [-1.72, 2.38, 9.62], [-1.72, 4.84, 9.48], [0.0, 6.07, 9.51], [-3.44, 4.86, 11.24], [0.0, 2.45, 11.28], [-1.72, 3.65, 11.27], [-1.72, 2.43, 12.97], [1.72, 4.86, 12.97], [0.0, 1.21, 12.97], [0.0, 4.86, 14.69], [-3.44, 2.43, 14.69], [-1.72, 3.64, 14.69], [-1.72, 2.43, 16.4], [1.72, 4.86, 16.4], [0.0, 6.07, 16.4], [0.0, 0.0, 18.12], [-3.44, 2.43, 18.12], [-1.72, 3.64, 18.12], [-1.72, 2.43, 19.84], [1.72, 4.86, 19.84], [0.0, 6.07, 19.84], [0.0, 4.86, 21.56], [0.0, 2.43, 21.56], [-1.72, 3.64, 21.56], [-1.72, 2.43, 23.28], [-1.72, 4.86, 23.28], [0.0, 1.21, 23.28], [0.05, 4.87, 25.06], [-3.44, 2.45, 24.96], [-1.72, 3.65, 24.97], [-1.67, 2.4, 26.59], [1.84, 4.85, 26.87], [0.03, 6.02, 26.75], [0.0, 4.76, 28.5], [-3.44, 2.6, 28.16], [-1.7, 3.58, 28.26], [-4.83, 7.04, 47.74], [-0.38, 2.39, 48.5], [-1.1, 1.38, 46.19], [-3.71, 8.62, 46.05], [-4.55, 7.42, 43.87], [-0.29, 2.52, 43.93], [-1.11, 1.35, 41.72], [-3.71, 8.61, 41.72], [-4.54, 7.43, 39.53], [-0.27, 2.53, 39.53], [-1.11, 1.35, 37.34], [-3.71, 8.61, 37.34], [-4.51, 7.36, 35.14], [-0.23, 2.65, 35.26], [-1.23, 1.24, 33.41], [-3.75, 8.59, 32.88], [1.86, 3.42, 30.45], [-0.25, 1.99, 31.0], [-1.39, 4.61, 47.74], [-3.82, 4.82, 48.5], [-4.53, 3.81, 46.19], [-0.27, 6.19, 46.05], [-1.12, 4.99, 43.87], [-3.72, 4.95, 43.93], [-4.54, 3.78, 41.72], [-0.27, 6.18, 41.72], [-1.11, 5.0, 39.53], [-3.71, 4.96, 39.53], [-4.54, 3.78, 37.34], [-0.27, 6.18, 37.34], [-1.11, 5.13, 35.07], [-3.71, 4.92, 35.16], [-4.5, 3.72, 32.96], [-0.27, 6.11, 32.8], [-1.91, 3.75, 30.21], [-3.48, 5.45, 31.16]], "largest_force_eV_per_A": 0.028}, "notes_on_the_results": {"warnings": ["The joined cell has rearranged, moving an atom of Li in LiZnN by 2.1 Å and an atom of Zn in ZnTe by 1.6 Å, and another search could end elsewhere.", "The crystals have begun to react or mix, and the values include that. These atoms have lost at least half of their shortest bonds to their own crystal, and are bonded to the other: 1 Li of LiZnN (from N to Te)."]}, "run_times": ["structure search with the learned potential PET-MAD and D3 (153 atoms): 341 s on 16 vCPUs (AMD EPYC).", "r²SCAN+rVV10 potentials and edges of a bulk crystal in our DFT code, 2 runs (2 to 3 atoms): 3 to 4 s each on 16 vCPUs (AMD EPYC).", "HSE06 band edges of a bulk crystal in our DFT code, 2 runs (2 to 3 atoms): 5 to 26 s each on 16 vCPUs (AMD EPYC, Intel Xeon).", "r²SCAN+rVV10 relaxation of a slab in our DFT code, 3 runs (36 to 153 atoms): 27 to 364 s each on 16 vCPUs (AMD EPYC).", "r²SCAN+rVV10 single point of a slab in our DFT code, 3 runs (36 to 153 atoms): 82 to 285 s each on 16 vCPUs (AMD EPYC, Intel Xeon)."]}